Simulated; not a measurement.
{"material": "R-3m RbLaSe₂(0001) on Pnma BaSi₂O₅(100)", "family": "junctions of semiconductors and insulators", "design": {"substrate": "BaSi2O5", "film": "RbLaSe2", "fit": 1}, "method": "One abrupt interface between two stoichiometric slabs in vacuum, at 0 K, with the film strained to the substrate. Indices are on the axes of each space group's standard setting. Each crystal was relaxed beforehand in r²SCAN+rVV10 in VASP. The learned potential PET-MAD ranked its faces and endings, and with D3 chose the arrangement, and but for magnetic metals and some other magnets set the film's thinning and inner displacements and each slab's far face, which DFT holds as they are. r²SCAN+rVV10 in our DFT code (PAW, 480 eV, dipole correction) relaxed up to 6 Å on each side of the interface, and the same atoms of each slab alone, for up to three pairs of endings. The values are those of the pair with the highest work of separation less the cost of its two cuts, which is the potential's less what the bare slabs gain in DFT. Band edges are those of the unstrained bulk crystals in HSE06, plus any spin–orbit shift from r²SCAN in VASP, lined up by the atoms' potentials in each slab's middle, and followed to the interface along any field there.", "check_against_measurements": {"summary": "The valence offsets were compared with published measurements on 103 pairs, whatever face was measured, and the conduction offsets on 40, many of them derived from measured gaps. They were 0.91 and 0.93 eV off (root mean square). Half of the valence offsets were within 0.38 eV, but 19 missed by over 1 eV, and the worst by 3.9 eV. Sorted afterwards, those with a face that is said to be made neutral by a partly filled plane, or with a warning of a field, did no better than predicting no change, and those with a gap of over 6 eV were about 1.2 eV off. The work and the dipole are unchecked. About a fifth of the library was added after this comparison: most of its magnets, ordered alloys and semimetals, every crystal of over 24 atoms, and those with Pr, Nd or a noble gas.", "properties": {"valence offset": {"bar": "missed, with a mean error in a change of 0.92 eV, against a bar of 0.35 and 1.76 for predicting no change", "least_change_taken_as_resolved": "0.95 eV"}, "conduction offset": {"bar": "missed, with a mean error in a change of 0.70 eV, against a bar of 0.35 and 1.42 for predicting no change", "least_change_taken_as_resolved": "0.95 eV"}}}, "known_limit": "Our DFT code often warns that a k-mesh, which is shifted off Γ, lacks the crystal's symmetry. For 107 bulk crystals with that warning, the HSE06 gaps were within 0.1 eV of VASP's. Its effect on the slabs is untested.", "warnings": ["Only those faces of BaSi₂O₅ that have small cells were tried, so it may have one of lower energy.", "Nothing tests how far the two crystals would react in time, or whether this interface could be grown. Other faces, endings or oxygen contents can give very different values."], "caution": "Some of these results are doubtful; see the notes after them.", "substrate": {"formula": "BaSi2O5", "space_group": "Pnma", "lattice_lengths_A": [13.518, 7.658, 4.581], "face": "(100)", "cells_in_the_ending": 1, "outer_planes_before_relaxing": "Ba, O₂ at 0.6 Å, Si₂O at 1.8 Å, O₂ at 2.4 Å", "on_the_relaxed_bare_face": "each element's outermost atom lies at a depth of 0.0 Å for Ba, 0.3 Å for O and 1.6 Å for Si", "hse06_gap_eV": 6.68, "r2scan_rvv10_gap_without_spin_orbit_coupling_eV": 5.45, "spin_orbit_coupling_included": true, "bare_ionisation_energy_eV": 6.07, "bare_electron_affinity_eV": -0.61}, "film": {"formula": "RbLaSe2", "space_group": "R-3m", "lattice_lengths_A": [4.443, 4.443, 23.658], "face": "(0001)", "cells_in_the_ending": 2, "outer_planes_before_relaxing": "Rb, Se₂ at 2.3 Å", "on_the_relaxed_bare_face": "each element's outermost atom lies at a depth of 0.0 Å for Rb, 1.9 Å for Se and 3.5 Å for La", "note": "The lattice lengths are the unstrained crystal's, and the bare levels the strained film's.", "hse06_gap_eV": 2.87, "r2scan_rvv10_gap_without_spin_orbit_coupling_eV": 2.58, "spin_orbit_coupling_included": true, "bare_ionisation_energy_eV": 2.65, "bare_electron_affinity_eV": -0.22}, "fit": "2 cells of RbLaSe₂(0001) on 1 of BaSi₂O₅(100), with [11-20] along [001], in 35.1 Å² and 72 atoms; the film is strained by +3.1% and −0.5% in the plane and −1.0% along its normal", "values": {"valence_offset_eV": 2.34, "conduction_offset_eV": -1.47, "work_of_separation_J_per_m2": 0.89, "shortest_distance_across_A": 2.82, "interface_dipole_eV": -1.07, "alignment": "straddling (type I), with the lower conduction edge in RbLaSe₂ and the higher valence edge in RbLaSe₂"}, "standard_errors": {}, "definitions": {"valence_offset_eV": "The film's valence edge less the substrate's.", "conduction_offset_eV": "The film's conduction edge less the substrate's.", "work_of_separation_J_per_m2": "The energy to part the interface into two relaxed slabs, with the film still strained.", "shortest_distance_across_A": "The shortest distance between an atom of the substrate and one of the film.", "interface_dipole_eV": "How far joining raises the film's levels against the substrate's, from where a common vacuum level puts them."}, "search": ["the learned potential PET-MAD, with D3's dispersion, relaxed 32 placings, and has a work of separation of 0.95 J/m² for this one", "BaSi₂O₅ ends, before relaxing and in one cell of its face, in Ba, O₂ at 0.6 Å, Si₂O at 1.8 Å, O₂ at 2.4 Å", "RbLaSe₂(0001) is made neutral by a partly filled outer plane, and ends, before relaxing and in 2 cells of its face, in Rb, Se₂ at 2.3 Å"], "other_endings": [], "bonding": "shortest distance across 2.82 Å (Rb–O, the film's atom first); contacts within 1.17 times their covalent radii and 0.7 Å of both atoms' shortest: Rb–O 8.6 per nm² at 2.82–3.03 Å, Se–Ba 2.9 per nm² at 3.41 Å, Rb–Si 5.7 per nm² at 3.42–3.43 Å", "structure": {"cell_A": [[4.581, 0.0, 0.0], [0.0, 7.658, 0.0], [0.0, 0.0, 56.0]], "symbols": "Ba O O O Si Si O O O O Si Si O O O Ba Ba O O O Si Si O O O O Si Si O O O Ba Ba O O O Si Si O O O O Si Si O O O Ba Rb Se Se La La Se Se Rb Rb Se Se La La Se Se Rb Rb Se Se La La Se Se Rb", "substrate_atoms": 48, "positions_from_the_learned_potential_A": [[3.26, 1.92, 6.74], [1.18, 3.42, 7.09], [1.18, 0.41, 7.09], [0.2, 5.74, 8.06], [0.65, 7.28, 8.35], [0.65, 4.21, 8.35], [3.88, 3.43, 8.87], [3.88, 0.41, 8.88], [1.59, 4.27, 9.7], [1.59, 7.21, 9.7], [2.92, 0.36, 10.2], [2.92, 3.47, 10.2], [2.48, 1.92, 10.48], [3.5, 4.11, 11.52], [3.5, 7.38, 11.52], [1.0, 5.74, 12.09], [3.58, 1.91, 13.26], [1.08, 3.55, 13.83], [1.08, 0.28, 13.83], [2.15, 5.74, 14.86], [1.67, 7.29, 15.15], [1.67, 4.2, 15.15], [2.99, 3.38, 15.65], [2.99, 0.45, 15.65], [0.7, 4.28, 16.47], [0.7, 7.21, 16.47], [3.96, 0.37, 16.96], [3.96, 3.46, 16.96], [4.44, 1.91, 17.26], [3.37, 4.11, 18.28], [3.37, 7.38, 18.28], [1.29, 5.74, 18.85], [3.29, 1.91, 20.02], [1.17, 3.54, 20.64], [1.21, 0.28, 20.64], [0.15, 5.75, 21.66], [0.62, 7.29, 21.94], [0.57, 4.19, 21.94], [3.8, 3.41, 22.41], [3.88, 0.46, 22.43], [1.49, 4.21, 23.3], [1.58, 7.23, 23.28], [2.93, 0.37, 23.76], [2.88, 3.46, 23.76], [2.48, 1.91, 24.1], [3.45, 4.2, 25.02], [3.52, 7.29, 25.03], [1.07, 5.76, 25.6], [4.35, 2.06, 49.26], [4.35, 7.16, 47.24], [2.06, 3.32, 47.28], [4.35, 4.61, 45.7], [2.06, 0.73, 45.67], [4.35, 2.01, 44.1], [2.06, 5.84, 44.1], [2.06, 3.3, 41.78], [4.35, 7.13, 41.78], [2.06, 0.75, 39.47], [4.35, 4.58, 39.47], [2.06, 5.85, 37.88], [4.35, 2.02, 37.88], [2.06, 3.29, 36.3], [4.35, 7.12, 36.3], [4.35, 4.57, 33.98], [2.06, 0.74, 33.98], [4.35, 2.0, 31.71], [2.06, 5.81, 31.73], [4.34, 7.07, 30.14], [2.06, 3.25, 30.11], [4.36, 4.53, 28.58], [2.04, 0.63, 28.58], [4.39, 1.93, 26.41]], "relaxed_positions_A": [[3.26, 1.92, 6.74], [1.18, 3.42, 7.09], [1.18, 0.41, 7.09], [0.2, 5.74, 8.06], [0.65, 7.28, 8.35], [0.65, 4.21, 8.35], [3.88, 3.43, 8.87], [3.88, 0.41, 8.88], [1.59, 4.27, 9.7], [1.59, 7.21, 9.7], [2.92, 0.36, 10.2], [2.92, 3.47, 10.2], [2.48, 1.92, 10.48], [3.5, 4.11, 11.52], [3.5, 7.38, 11.52], [1.0, 5.74, 12.09], [3.58, 1.91, 13.26], [1.08, 3.55, 13.83], [1.08, 0.28, 13.83], [2.15, 5.74, 14.86], [1.67, 7.29, 15.15], [1.67, 4.2, 15.15], [2.99, 3.38, 15.65], [2.99, 0.45, 15.65], [0.7, 4.28, 16.47], [0.7, 7.21, 16.47], [3.96, 0.37, 16.96], [3.96, 3.46, 16.96], [4.44, 1.91, 17.26], [3.37, 4.11, 18.28], [3.37, 7.38, 18.28], [1.29, 5.74, 18.85], [3.29, 1.91, 20.02], [1.17, 3.54, 20.61], [1.21, 0.28, 20.6], [0.15, 5.75, 21.62], [0.62, 7.3, 21.92], [0.57, 4.2, 21.92], [3.79, 3.41, 22.37], [3.87, 0.47, 22.39], [1.5, 4.23, 23.27], [1.58, 7.23, 23.24], [2.93, 0.37, 23.73], [2.88, 3.47, 23.73], [2.47, 1.91, 24.06], [3.47, 4.21, 24.98], [3.54, 7.3, 24.98], [1.07, 5.76, 25.63], [4.35, 2.04, 49.28], [4.35, 7.14, 47.27], [2.06, 3.3, 47.31], [4.35, 4.59, 45.73], [2.06, 0.71, 45.69], [4.35, 1.99, 44.13], [2.06, 5.82, 44.13], [2.06, 3.28, 41.81], [4.35, 7.11, 41.81], [2.06, 0.74, 39.5], [4.35, 4.57, 39.5], [2.06, 5.83, 37.91], [4.35, 2.0, 37.91], [2.06, 3.27, 36.32], [4.35, 7.1, 36.32], [4.35, 4.56, 34.01], [2.06, 0.73, 34.01], [4.35, 1.98, 31.68], [2.06, 5.79, 31.7], [4.34, 7.05, 30.12], [2.06, 3.23, 30.1], [4.36, 4.51, 28.53], [2.04, 0.61, 28.52], [4.41, 1.93, 26.38]], "largest_force_eV_per_A": 0.06}, "notes_on_the_results": {"warnings": ["RbLaSe₂'s bare levels, and so the dipole, are those of its partly filled plane, and may be far from a real surface's. So may the line-up, where the crystals hardly bond."]}, "run_times": ["structure search with the learned potential PET-MAD and D3 (72 atoms): 265 s on 16 vCPUs (AMD EPYC).", "r²SCAN+rVV10 potentials and edges of a bulk crystal in our DFT code, 2 runs (4 to 32 atoms): 5 to 9 s each on 16 vCPUs (AMD EPYC).", "HSE06 band edges of a bulk crystal in our DFT code (32 atoms): 20 s on 60 vCPUs (Intel Xeon).", "HSE06 band edges of a bulk crystal in our DFT code (4 atoms): 10 s on 16 vCPUs (AMD EPYC).", "r²SCAN+rVV10 relaxation of a slab in our DFT code, 3 runs (24 to 72 atoms): 29 to 724 s each on 16 vCPUs (Intel Xeon).", "r²SCAN+rVV10 single point of a slab in our DFT code, 3 runs (24 to 72 atoms): 34 to 115 s each on 16 vCPUs (Intel Xeon)."]}